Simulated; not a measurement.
{"material": "Fm-3m TbTe(100) on Fm-3m HfO₂(111)", "family": "metals on semiconductors and insulators", "design": {"substrate": "HfO2 Fm-3m", "film": "TbTe", "fit": 1}, "method": "One abrupt interface between two stoichiometric slabs in vacuum, at 0 K, with the film strained to the substrate. Indices are on the axes of each space group's standard setting. Each crystal was relaxed beforehand in r²SCAN+rVV10 in VASP. The learned potential PET-MAD ranked its faces and endings, and with D3 chose the arrangement, and but for magnetic metals and some other magnets set the film's thinning and inner displacements and each slab's far face, which DFT holds as they are. r²SCAN+rVV10 in our DFT code (PAW, 480 eV, dipole correction) relaxed up to 6 Å on each side of the interface, and the same atoms of each slab alone, for up to three pairs of endings. The values are those of the pair with the highest work of separation less the cost of its two cuts, which is the potential's less what the bare slabs gain in DFT. Band edges are those of the unstrained bulk crystals in HSE06, plus any spin–orbit shift from r²SCAN in VASP, lined up by the atoms' potentials in each slab's middle, and followed to the interface along any field there.", "check_against_measurements": {"summary": "The barriers were compared with published measurements on 249 pairs, whatever face was measured and with a pair's two barriers related by its measured gap, and were 0.45 eV off for electrons and 0.53 for holes (root mean square), with the largest misses on wide gaps. Their differences between two substrates under one metal beat predicting none, though for electrons only narrowly without the gaps of over 5 eV, but those between two metals on one substrate didn't: they were 0.44 eV off against 0.38, though 70% of those measured at 0.2 eV or more had the right sign. The works were compared with those of 62 pairs, mostly from liquid drops on ceramics or glass and then raised by 28% (the median by which the solid metals' calculated surface energies exceed their liquids' measured surface tensions), and were 0.76 J/m² too high on average, most of all on nitrides, SiC and diamond, and their differences were worse than predicting none (1.04 against 0.54 J/m²). The dipole is unchecked. Where two metals' barriers were calculated to differ by 0.65 eV or more, the measured difference was typically a third of that, so a ranking of metals is the calculation's, and may not hold in real contacts. The 25 electron barriers that were calculated at 0.6 eV or less, with 1.5 eV or more for holes, were 0.5 eV too low on average. About a fifth of the library was added after this comparison: most of its magnets, ordered alloys and semimetals, every crystal of over 24 atoms, and those with Pr, Nd or a noble gas. Eleven electron barriers with those metals, seven of them Cr's, were then 0.77 eV off, or 0.43 without Cr on BN, which was 2.2 eV too low. Three more were stopped unfinished.", "properties": {"electron barrier": {"bar": "missed, with an error in a change of substrate of 0.63 eV, against a bar of 0.40 and 1.31 for predicting no change", "least_change_taken_as_resolved": "0.65 eV"}, "hole barrier": {"bar": "missed, with an error in a change of substrate of 0.80 eV, against a bar of 0.40 and 1.71 for predicting no change", "least_change_taken_as_resolved": "0.8 eV"}}, "failed": {"a barrier's change between two metals on one substrate": "an error of 0.44 eV, against a bar of 0.40 and 0.38 for predicting no change", "work of separation": "an error in a change of 1.04 J/m², against a bar of 0.45 and 0.54 for predicting no change"}}, "known_limit": "Against measurements of liquid metals on crystals with a gap, this method's works of separation did worse than predicting no change. They are those of ideal, clean faces, and can be many times the measured ones, above all on diamond, SiC and nitrides. Where our DFT code holds a lanthanide's 4f shell in the core, it uses pslibrary's PAW files with an added f projector. That projector was set by agreement with VASP, so a repeat in VASP isn't wholly independent. Our DFT code often warns that a k-mesh, which is shifted off Γ, lacks the crystal's symmetry. For 107 bulk crystals with that warning, the HSE06 gaps were within 0.1 eV of VASP's. Its effect on the slabs is untested.", "warnings": ["The 4f electrons of Tb are held in the core, as for a trivalent atom, by pslibrary's PAW files with an added f projector that was set by agreement with VASP.", "Nothing tests whether the two crystals would react, or whether this interface could be grown. Other faces, endings or oxygen contents can give very different values."], "caution": "Some of these results are doubtful; see the notes after them.", "substrate": {"formula": "HfO2", "space_group": "Fm-3m", "lattice_lengths_A": [5.038, 5.038, 5.038], "face": "(111)", "cells_in_the_ending": 1, "outer_planes_before_relaxing": "O, Hf at 0.7 Å, O at 1.5 Å, O at 2.9 Å", "hse06_gap_eV": 5.43, "r2scan_rvv10_gap_without_spin_orbit_coupling_eV": 4.29, "spin_orbit_coupling_included": true, "bare_ionisation_energy_eV": 7.87, "bare_electron_affinity_eV": 2.44}, "film": {"formula": "TbTe", "space_group": "Fm-3m", "lattice_lengths_A": [6.145, 6.145, 6.145], "face": "(100)", "cells_in_the_ending": 1, "outer_planes_before_relaxing": "TbTe, TbTe at 3.1 Å", "note": "The lattice lengths are the unstrained crystal's, and the bare levels the strained film's.", "bare_work_function_eV": 3.4}, "fit": "3 cells of TbTe(100) on 5 of HfO₂(111), with [001] along [1-21], in 55.0 Å² and 129 atoms; the film is strained by +0.4% and −3.4% in the plane and +0.5% along its normal", "values": {"electron_barrier_eV": 0.35, "hole_barrier_eV": 5.08, "work_of_separation_J_per_m2": 0.48, "shortest_distance_across_A": 2.34, "interface_dipole_eV": 0.61}, "standard_errors": {"electron_barrier_eV": 0.2, "hole_barrier_eV": 0.2, "interface_dipole_eV": 0.2}, "definitions": {"electron_barrier_eV": "The substrate's conduction edge less the Fermi level.", "hole_barrier_eV": "The Fermi level less the substrate's valence edge.", "work_of_separation_J_per_m2": "The energy to part the interface into two relaxed slabs, with the film still strained.", "shortest_distance_across_A": "The shortest distance between an atom of the substrate and one of the film.", "interface_dipole_eV": "How far joining raises the film's levels against the substrate's, from where a common vacuum level puts them.", "standard_errors": "Rough allowances for tied endings, a field in a slab, charge in r²SCAN's bands or a semimetal's gap on the k-mesh. They aren't statistical, and leave out the method's own error."}, "search": ["the learned potential PET-MAD, with D3's dispersion, relaxed 32 placings, and has a work of separation of 1.06 J/m² for this one", "HfO₂ ends, before relaxing and in one cell of its face, in O, Hf at 0.7 Å, O at 1.5 Å, O at 2.9 Å", "TbTe ends, before relaxing and in one cell of its face, in TbTe, TbTe at 3.1 Å", "the potential has no spin, and was given Y in place of Tb"], "other_endings": [], "bonding": "shortest distance across 2.34 Å (Tb–O, the film's atom first); contacts within 1.17 times their covalent radii and 0.7 Å of both atoms' shortest: Tb–O 5.5 per nm² at 2.34–2.35 Å, Te–Hf 5.5 per nm² at 3.33–3.51 Å", "structure": {"cell_A": [[0.0, 6.17, 0.0], [-8.906, -3.085, 0.0], [0.0, 0.0, 44.8]], "symbols": "O Hf O O Hf O O Hf O O Hf O O Hf O O Hf O O Hf O O Hf O O Hf O O Hf O O Hf O O Hf O O Hf O O Hf O O Hf O O Hf O O Hf O O Hf O O Hf O O Hf O O Hf O O Hf O O Hf O O Hf O O Hf O O Hf O O Hf O O Hf O O Hf O O Hf O O Hf O O Hf O O Hf O O Hf O O Hf O Tb Te Tb Te Tb Te Tb Te Tb Te Tb Te Tb Te Tb Te Tb Te Tb Te Tb Te Tb Te", "substrate_atoms": 105, "positions_from_the_learned_potential_A": [[-7.12, 2.06, 6.66], [-7.13, -0.01, 7.46], [-5.34, 1.03, 8.19], [-7.12, -0.0, 9.59], [-5.35, 1.03, 10.33], [-7.12, 2.06, 11.06], [-5.34, 1.03, 12.53], [-7.12, 2.06, 13.26], [-7.12, 0.0, 13.98], [-7.12, 2.06, 15.44], [-7.12, 0.0, 16.17], [-5.34, 1.03, 16.89], [-7.12, 0.0, 18.35], [-5.34, 1.03, 19.07], [-7.12, 2.06, 19.8], [-5.33, 1.05, 21.29], [-7.11, 2.02, 21.99], [-6.88, -0.05, 22.9], [-7.32, 1.99, 24.18], [-7.11, -0.02, 25.06], [-6.02, 1.43, 26.23], [-3.56, 2.06, 6.66], [-3.57, -0.01, 7.46], [-1.78, 1.03, 8.19], [-3.56, -0.0, 9.59], [-1.79, 1.03, 10.33], [-3.56, 2.06, 11.06], [-1.78, 1.03, 12.53], [-3.56, 2.06, 13.26], [-3.56, 0.0, 13.98], [-3.56, 2.06, 15.44], [-3.56, 0.0, 16.17], [-1.78, 1.03, 16.89], [-3.56, 0.0, 18.35], [-1.78, 1.03, 19.07], [-3.56, 2.06, 19.8], [-1.81, 1.03, 21.3], [-3.56, 2.07, 21.89], [-3.55, 0.03, 22.89], [-3.74, 2.09, 24.85], [-3.3, -0.05, 24.96], [-1.62, 1.03, 25.62], [-5.34, -1.03, 6.66], [-5.35, 3.08, 7.46], [-3.56, 4.11, 8.19], [-5.34, 3.08, 9.59], [-3.57, 4.11, 10.33], [-5.34, -1.03, 11.06], [-3.56, 4.11, 12.53], [-5.34, -1.03, 13.26], [-5.34, 3.09, 13.98], [-5.34, -1.03, 15.44], [-5.34, 3.09, 16.17], [-3.56, 4.11, 16.89], [-5.34, 3.09, 18.35], [-3.56, 4.11, 19.07], [-5.34, -1.03, 19.8], [-3.57, 4.13, 21.3], [-5.35, -1.02, 21.89], [-5.34, 3.11, 22.89], [-5.16, -1.0, 24.85], [-5.6, 3.04, 24.96], [-2.88, 4.52, 26.23], [-8.9, -1.03, 6.66], [-0.0, 6.16, 7.46], [-7.12, -2.06, 8.19], [-8.91, 3.08, 9.59], [-7.13, -2.06, 10.33], [-0.0, 2.06, 11.06], [-7.12, -2.06, 12.53], [0.0, 2.06, 13.26], [-0.0, 0.0, 13.98], [0.0, 2.06, 15.44], [-0.0, 0.0, 16.17], [-7.12, -2.06, 16.89], [-0.0, 0.0, 18.35], [-7.12, -2.06, 19.07], [0.0, 2.06, 19.8], [-7.09, -2.05, 21.31], [-0.01, 2.03, 21.92], [-0.0, 0.05, 22.64], [-8.9, -0.87, 24.02], [-8.9, -2.82, 24.68], [-7.28, -2.06, 25.62], [-1.78, 5.14, 6.66], [-1.78, 3.08, 7.46], [-8.9, 1.03, 8.19], [-1.78, 3.08, 9.59], [-0.01, 4.11, 10.33], [-1.78, 5.14, 11.06], [-0.0, 4.11, 12.53], [-1.78, 5.14, 13.26], [-1.78, 3.09, 13.98], [-1.78, 5.14, 15.44], [-1.78, 3.09, 16.17], [-0.0, 4.11, 16.89], [-1.78, 3.09, 18.35], [0.0, 4.11, 19.07], [-1.78, 5.14, 19.8], [-0.0, 4.06, 21.43], [-1.8, 5.1, 21.99], [-2.02, 3.02, 22.9], [-1.58, 5.07, 24.18], [-1.79, 3.07, 25.06], [-0.0, 3.31, 26.22], [-5.94, -1.04, 37.38], [-5.94, 2.05, 38.14], [-5.93, 2.05, 35.03], [-5.93, -1.04, 34.39], [-5.95, -0.88, 31.33], [-5.93, 2.16, 31.6], [-5.98, 1.74, 28.44], [-5.91, -1.32, 28.34], [-2.97, 2.05, 37.38], [-2.97, 5.14, 38.14], [-2.96, 5.13, 35.03], [-2.96, 2.05, 34.39], [-2.94, 2.21, 31.33], [-2.96, -0.92, 31.6], [-2.92, 4.83, 28.44], [-2.99, 1.77, 28.34], [-8.91, 2.05, 37.38], [-8.91, -1.03, 38.14], [-8.9, -1.04, 35.03], [-8.9, 2.05, 34.39], [-8.9, 1.86, 31.24], [-8.9, -1.15, 31.59], [-8.9, -0.53, 28.36], [-8.9, 2.57, 28.3]], "relaxed_positions_A": [[-7.12, 2.06, 6.66], [-7.13, -0.01, 7.46], [-5.34, 1.03, 8.19], [-7.12, -0.0, 9.59], [-5.35, 1.03, 10.33], [-7.12, 2.06, 11.06], [-5.34, 1.03, 12.53], [-7.12, 2.06, 13.26], [-7.12, 0.0, 13.98], [-7.12, 2.06, 15.44], [-7.12, 0.0, 16.17], [-5.34, 1.03, 16.89], [-7.12, 0.0, 18.35], [-5.34, 1.03, 19.07], [-7.12, 2.06, 19.8], [-5.32, 1.04, 21.27], [-7.12, 2.01, 22.0], [-7.0, -0.04, 22.77], [-7.33, 1.95, 24.15], [-7.13, -0.01, 25.06], [-5.9, 1.39, 26.09], [-3.56, 2.06, 6.66], [-3.57, -0.01, 7.46], [-1.78, 1.03, 8.19], [-3.56, -0.0, 9.59], [-1.79, 1.03, 10.33], [-3.56, 2.06, 11.06], [-1.78, 1.03, 12.53], [-3.56, 2.06, 13.26], [-3.56, 0.0, 13.98], [-3.56, 2.06, 15.44], [-3.56, 0.0, 16.17], [-1.78, 1.03, 16.89], [-3.56, 0.0, 18.35], [-1.78, 1.03, 19.07], [-3.56, 2.06, 19.8], [-1.81, 1.03, 21.24], [-3.54, 2.06, 22.0], [-3.49, 0.02, 22.81], [-3.72, 2.11, 24.48], [-3.33, -0.08, 24.92], [-1.69, 1.02, 25.47], [-5.34, -1.03, 6.66], [-5.35, 3.08, 7.46], [-3.56, 4.11, 8.19], [-5.34, 3.08, 9.59], [-3.57, 4.11, 10.33], [-5.34, -1.03, 11.06], [-3.56, 4.11, 12.53], [-5.34, -1.03, 13.26], [-5.34, 3.09, 13.98], [-5.34, -1.03, 15.44], [-5.34, 3.09, 16.17], [-3.56, 4.11, 16.89], [-5.34, 3.09, 18.35], [-3.56, 4.11, 19.07], [-5.34, -1.03, 19.8], [-3.59, 4.12, 21.27], [-5.36, -1.02, 22.0], [-5.42, 3.1, 22.81], [-5.19, -0.98, 24.48], [-5.58, 3.01, 24.91], [-3.0, 4.47, 26.09], [-8.9, -1.03, 6.66], [-0.0, 6.16, 7.46], [-7.12, -2.06, 8.19], [-8.91, 3.08, 9.59], [-7.13, -2.06, 10.33], [-0.0, 2.06, 11.06], [-7.12, -2.06, 12.53], [0.0, 2.06, 13.26], [0.0, 0.0, 13.98], [0.0, 2.06, 15.44], [0.0, 0.0, 16.17], [-7.12, -2.06, 16.89], [0.0, 0.0, 18.35], [-7.12, -2.06, 19.07], [0.0, 2.06, 19.8], [-7.09, -2.05, 21.24], [-0.0, 2.06, 21.95], [-0.0, 0.06, 22.63], [-8.9, -0.89, 24.01], [-8.91, -2.84, 24.73], [-7.22, -2.06, 25.47], [-1.78, 5.14, 6.66], [-1.78, 3.08, 7.46], [-8.9, 1.03, 8.19], [-1.78, 3.08, 9.59], [-0.01, 4.11, 10.33], [-1.78, 5.14, 11.06], [0.0, 4.11, 12.53], [-1.78, 5.14, 13.26], [-1.78, 3.09, 13.98], [-1.78, 5.14, 15.44], [-1.78, 3.09, 16.17], [0.0, 4.11, 16.89], [-1.78, 3.09, 18.35], [0.0, 4.11, 19.07], [-1.78, 5.14, 19.8], [-0.0, 4.1, 21.32], [-1.79, 5.1, 22.0], [-1.91, 3.04, 22.77], [-1.58, 5.03, 24.15], [-1.78, 3.07, 25.06], [-0.0, 3.22, 26.16], [-5.95, -1.01, 37.25], [-5.95, 2.07, 38.01], [-5.94, 2.07, 34.9], [-5.94, -1.02, 34.26], [-5.96, -0.93, 31.12], [-5.94, 2.13, 31.55], [-5.96, 1.79, 28.39], [-5.95, -1.28, 28.11], [-2.98, 2.07, 37.25], [-2.98, 5.16, 38.01], [-2.97, 5.15, 34.9], [-2.97, 2.07, 34.26], [-2.95, 2.16, 31.12], [-2.97, -0.95, 31.56], [-2.95, 4.88, 28.4], [-2.96, 1.81, 28.11], [-8.91, 2.07, 37.25], [-8.91, -1.01, 38.01], [-8.91, -1.02, 34.9], [-8.91, 2.07, 34.26], [-8.91, 1.9, 31.03], [-8.91, -1.14, 31.56], [-8.91, -0.54, 28.41], [-8.91, 2.55, 27.96]], "largest_force_eV_per_A": 0.071}, "notes_on_the_results": {"warnings": ["The Fermi level has reached r²SCAN's own conduction band, whose carriers hold it back, so the barriers are less sure. The edges are read just behind the relaxed atoms.", "In the joined cell, through much of the slab of TbTe, some distances between neighbours have changed by about 0.3 Å beyond any strain, so it may no longer have the structure that is named."]}, "run_times": ["structure search with the learned potential PET-MAD and D3 (129 atoms): 388 s on 16 vCPUs (AMD EPYC).", "r²SCAN+rVV10 potentials and edges of a bulk crystal in our DFT code (3 atoms): 7 s on 16 vCPUs (Intel Xeon).", "HSE06 band edges of a bulk crystal in our DFT code (3 atoms): 8 s on 16 vCPUs (Intel Xeon).", "r²SCAN+rVV10 relaxation of a slab in our DFT code, 3 runs (24 to 129 atoms): 22 to 1,322 s each on 16 vCPUs (AMD EPYC).", "r²SCAN+rVV10 single point of a slab in our DFT code, 3 runs (24 to 129 atoms): 18 to 480 s each on 16 vCPUs (AMD EPYC)."]}